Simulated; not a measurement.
{"reaction": "SiH3N(CH3)2 + Br → SiH3N(CH2)(CH3) + HBr", "what": "Abstraction in the gas: Br takes H from C.", "about": "One reaction of two uncharged molecules in the gas. The first is a precursor for atomic layer or chemical vapour deposition, a fragment of one or the product of its earlier exchanges, and the other a co-reactant, etchant, by-product or radical that it may meet. Such reactions run where doses overlap, and are only analogues of those on a surface. The reaction was listed by rule, so the same pair may react faster in another way, and its molecules may never have been made. Each is taken as a monomer, though some, such as BH3 and many of Al's, dimerise. Formulas show which atoms are joined, and no multiple bonds.", "method": {"program": "PySCF 2.15.1, in Gaussian basis sets with density fitting. Elements beyond Kr have scalar-relativistic core potentials, and lighter ones no relativity.", "search": "The learned potential OrbMol-v2 searched each molecule's shapes, conformers and spins. It sought the path from random guesses with the bonds half made, and by drawing the free molecules together, and followed each saddle down on both sides. Isomers of one complex are taken to interconvert freely.", "structures": "The lowest few forms of each molecule and the lowest path's saddles were relaxed in ωB97X-D3(BJ), in def2-TZVP with def2-SVP on C and H. So were that path's intermediates, and the reactants' complex and the deepest one where the potential binds them by over 34 kJ/mol, in one whole spin. That functional also gave the harmonic vibrations (by finite differences), the dipoles, the Mayer bond orders and the Hirshfeld charges, whose free atoms are spherical, spin-restricted Hartree–Fock ones.", "energies": "Single points on those structures in def2-TZVPD, with no counterpoise correction. ωB97M-V is the main method, and each molecule has the spin that is lowest in it. Open shells are unrestricted, and so is a singlet saddle, pair's complex or molecule with a partly filled d shell, where ωB97X-D3(BJ) finds that lower. Those states were tested for stability only in that functional, from which the others start. The d⁰ molecules of Cr, Ru and Os were tested too, unless a doubt says otherwise, but are taken as open shells only where all four functionals prefer that by 8 kJ/mol or more, since exact exchange favours it. Other singlet molecules are restricted and untested. r²SCAN has no exact exchange, and usually puts barriers too low. Spin–orbit coupling is left out, but for the levels of free O, OH and halogen atoms, which are from separate first-order PBE0 runs in our DFT code.", "CCSD(T)": "On restricted Hartree–Fock orbitals with a frozen core, in def2-TZVPP, plus MP2's change on going to def2-QZVPP. It isn't extrapolated to a complete basis. Transition metals' outer s and p shells, and the d shells of Ga to Br and In to I, are correlated in these valence bases with no counterpoise correction, which overbinds their saddles and complexes (by up to 26 kJ/mol, or 39%, in a few tests in MP2).", "thermal_terms": "Ideal gases at 1 bar, of rigid rotors with unscaled harmonic vibrations, each in one conformer. The entropy of modes under about 100 cm⁻¹ is damped by Grimme's formula. All the methods share these terms.", "rates": "Transition-state theory from the free reactants over each saddle, with Eckart's tunnelling. That is in series with their meeting, as hard spheres 5 Å across, and with the products' parting, by detailed balance with such a meeting (or for a single product, with its falling apart at kT/h). They're forward rates, in the limit of high pressure, with any complex in a steady state. An error of 10 kJ/mol changes one eightfold at 300 °C. The shared entropies' error can be tenfold too, and isn't in the spread."}, "known_errors": ["Against measurements on small molecules, ωB97M-V missed three of our five marks. Its reaction enthalpies are off by 7 kJ/mol on average (8%) in 27 cases with no transition metal, which passed, and by 20 (24%) in 14 with one, which missed. Its 16 rates of abstraction are off threefold on average, which passed. Its 12 other rates are off twentyfold, and their changes between like cases by 106%, which missed. The worst are its only two of transition metals: Ti(NMe2)4 with NH3 is ten million times too slow, for no known reason, and Fe(CO)4 with H2, which changes spin, 20,000 times too fast. Its 20 activation energies are off by 7 kJ/mol (42%), which missed. In that order CCSD(T), which lacks that Ti case, is off by 6%, 16%, elevenfold, eightfold and 21%. Four more cases have no calculated rate. Nearly all the rates are of silanes and germanes, and none is of Mo, W, Ru, Rh or Ir, nor of an exchange between centres, a silylation, an addition to an oxo or a transfer of O.", "In 47 random cases with a rate, most of them small, a separate search from other random starts gave one over ten times higher in 1 (2%), by 300,000 times, and over ten times lower in 2.", "DFT refines only the potential's lowest saddle for a stage, unless that fails. "], "molecules": {"SiH3N(CH3)2": {"spin": "singlet", "reacting_bonds": ["C–H 1.11 Å, order 0.96"], "charges_e": ["C -0.06"], "dipole_D": 1.06, "symmetry_number": 1}, "Br": {"spin": "doublet", "dipole_D": 0.0, "symmetry_number": 1}, "SiH3N(CH2)(CH3)": {"spin": "doublet", "dipole_D": 0.97, "symmetry_number": 1}, "HBr": {"spin": "singlet", "reacting_bonds": ["Br–H 1.42 Å, order 0.99"], "charges_e": ["Br -0.10"], "dipole_D": 0.95, "symmetry_number": 1}}, "reaction_enthalpy_at_298_K_kJ_mol": {"ωB97M-V": 23.1, "PW6B95-D3(BJ)": 14.8, "PBE0-D3(BJ)": 11.3, "r²SCAN-D4": -0.2, "CCSD(T)": 18.2, "range": "23.3 kJ/mol, 172% of their mean size", "signs": "too near zero to tell"}, "of_which_zero_point_kJ_mol": -20.5, "reaction_entropy_at_298_K_J_mol_K": 35.4, "ωB97M-V_reaction_free_energy_at_1_bar_kJ_mol": {"100 °C": 9.8, "200 °C": 6.0, "300 °C": 1.9, "400 °C": -2.2}, "paths": [{"whole_spin": "doublet", "tries": 76, "path": "The lowest found. A lower one may exist.", "stages": [{"no_barrier": "On the potential the free products can fall together into the reactants' complex with no barrier. ωB97X-D3(BJ) single points at 18 places on that approach, from +2 to -57 kJ/mol over those molecules in their lowest spins, show none over 4 kJ/mol, though one between two of them wouldn't show, and that functional and basis tend to bind more than ωB97M-V does."}], "lowest_complexes_found": [{"what": "the reactants' complex", "enthalpy_over_the_free_reactants_at_298_K_kJ_mol": {"ωB97M-V": -49.2, "PW6B95-D3(BJ)": -61.6, "PBE0-D3(BJ)": -66.6, "r²SCAN-D4": -79.7, "range": "30.5 kJ/mol, 47% of their mean size", "signs": "agree"}, "entropy_at_298_K_J_mol_K": -120.7, "parting": ["C–H 1.10 Å, order 0.95"], "forming": ["Br–H 3.19 Å, order 0.00"], "other_bonds_between_the_two": ["N–Br 2.52 Å, order 0.40"], "charge_on_the_first_reactants_atoms_e": 0.22, "spin_on_them": 0.4}]}], "rates": {"no_saddle": "The methods enter only by the reaction's free energy, so their agreement says nothing of the rate's error.", "°C": [100, 200, 300, 400], "log10_rate_constant_cm3_per_molecule_and_s": {"ωB97M-V": [-10.8, -10.1, -9.8, -9.5], "PW6B95-D3(BJ)": [-9.9, -9.6, -9.5, -9.4], "PBE0-D3(BJ)": [-9.6, -9.5, -9.4, -9.4], "r²SCAN-D4": [-9.5, -9.4, -9.4, -9.3], "CCSD(T)": [-10.2, -9.8, -9.5, -9.4], "range": [1.3, 0.7, 0.4, 0.2]}, "ωB97M-V_log10_chance_per_collision": [-1.4, -0.7, -0.4, -0.2], "ωB97M-V_limited_at_300_°C_by": "the products' parting, so this is only a ceiling, and the need to line up can make the real rate far lower"}, "run_times": ["search over shapes, conformers and spins, with the learned potential OrbMol-v2, 3 runs (2 to 13 atoms): 14 to 25 s each on 4 vCPUs (AMD EPYC).", "ωB97X-D3(BJ) relaxations and vibrations, and single points in four functionals, in PySCF, 4 runs (1 to 13 atoms): 7 to 505 s each on 4 vCPUs (AMD EPYC).", "search for a reaction's path, with the learned potential OrbMol-v2 (14 atoms): 473 s on 16 vCPUs (AMD EPYC).", "ωB97X-D3(BJ) single points along a path, in PySCF (14 atoms): 728 s on 8 vCPUs (AMD EPYC).", "ωB97X-D3(BJ) relaxation of a complex, its vibrations, and single points in four functionals, in PySCF (14 atoms): 892 s on 8 vCPUs (AMD EPYC).", "CCSD(T) in a triple-zeta basis, and MP2 in that and a quadruple-zeta one, in PySCF, 2 runs (12 to 13 atoms): 349 to 1,474 s each on 8 vCPUs (AMD EPYC).", "CCSD(T) in a triple-zeta basis, and MP2 in that and a quadruple-zeta one, in PySCF, 2 runs (1 to 2 atoms): 5 to 6 s each on 4 vCPUs (AMD EPYC)."]}